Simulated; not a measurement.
{"interface": "coincidence interface of Ir(111) with Ti(0001)", "series": ["Clean interfaces of Ir(111) with liners and caps", "Clean interfaces of conductors with Ti(0001)"], "method": "Plane-wave PAW r²SCAN in our DFT code, at 0 K, with a smooth cutoff centred on 570 eV. The cell is a superlattice of 148 atoms and 102 Å², with no vacuum. The wire, Ir, has its own lattice, and its partner is strained to fit. The atoms and the period were relaxed with 3×3 k-points in the plane and 0.25 eV of Gaussian smearing. The works are from single points with 4×4 k-points and 0.2 eV, extrapolated to no smearing, each with a search for lower electronic states, magnetic ones included. The superlattice's k-points are staggered along z on purpose, for which our DFT code can warn of an asymmetric mesh. A parted cell has 13 Å of vacuum and a dipole correction, and was shaken and relaxed, with the atoms at the superlattice's second interface held. No reconstruction of a bare face was searched for. r²SCAN+rVV10, PBEsol and RPBE are single points on those structures, scaled to their own volumes of Ir.", "search": "The learned potentials PET-MAD-XS and PET-MAD proposed forms of a slab, in two independent searches. They made 54 relaxations and 96 short anneals, over translations of one crystal and over the number of Ir atoms at the interface. DFT's low forms then had 4 anneals of 20 ps on another learned potential. The orientation and the partner's termination were chosen, and not searched. The interface was kept sharp, so mixing and reaction weren't tried. r²SCAN relaxed 7 of the forms. The lowest (on the finer mesh, where several were close), or a more symmetric one within 0.03 eV of it, was closed into the superlattice, whose second interface is as cut. That was relaxed again when shaken, and with the potential's likeliest vacancies and extra Ir atoms. Nothing there was over 0.05 eV lower.", "known_errors": "On the same structures of nine interfaces with small repeats and no magnetic metal, two of them with compound wires, VASP's r²SCAN (with rVV10 for one), on other k-points, gave works of separation within 0.05 J/m², and within 1.4%, of our DFT code's. In 12 interfaces with elemental wires that were drawn at random, and in five on SiO2, further anneals of twice the length, from another seed, found no form over 0.05 eV lower. No conductor's thickness was tested. A real liner is often amorphous, off its formula, oxidised or mixed with the wire, and a small cell has no widely spaced misfit dislocations.", "lab_check": "This sort missed its lab check, of works of adhesion. Differences between pairs were off by 1.35 J/m², or 143% of their measured size. Ours was the weakest of the one to three interfaces that we calculated for a pair. Those are at 0 K, and their bare faces can be far more reactive than real ones, while most measurements were made hot.", "doubts": ["Some of these results are doubtful; see the notes after them."], "works": {"about": "The work of adhesion parts the two materials, and leaves a perfect face of Ir. It's also the work of separation. The last work parts the wire itself, and leaves its 16 nearest atoms in the cell on the partner, in the nearest minimum.", "work_of_adhesion_J_m2": {"r²SCAN": 5.67, "r²SCAN+rVV10": 6.28, "PBEsol": 5.84, "RPBE": 4.88}, "work_of_parting_within_the_wire_J_m2": {"r²SCAN": 3.47, "r²SCAN+rVV10": 4.31, "PBEsol": 3.85, "RPBE": 2.74}, "weaker_cut_by_the_works_of_separation_and_of_parting": {"within the wire": ["r²SCAN", "r²SCAN+rVV10", "PBEsol", "RPBE"]}}, "r²SCAN": {"surface_cells_of_wire_and_partner": [16, 13], "angle_between_their_shortest_lattice_vectors_deg": 13.9, "wire_strain_percent": 0, "partner_principal_strains_percent": [2.7, 2.7], "wire_thickness_A": 13.3, "partner_thickness_A": 9.0, "wire_atoms_in_a_full_layer": 16, "wire_atoms_added_at_the_interface": 0, "wires_outer_layers": [{"atoms": 16, "spacing_from_the_partners_first_layer_A": 2.14}], "pairs_across_the_interface": {"Ir-Ti": {"shortest_A": 2.37, "within_3.61_A": {"pairs_per_nm2": 46.9, "mean_A": 2.82}}}, "layers": {"the wire's first layer": {"Ir": {"atoms": 16, "range_of_heights_A": 0.15}}, "the partner's first layer": {"Ti": {"atoms": 13, "range_of_heights_A": 0.06}}, "the wire's middle": {"Ir": {"atoms": 32}}, "the partner's middle": {"Ti": {"atoms": 26}}}, "work_functions_of_the_bare_faces_eV": {"wire": 5.54, "partner, as strained": 3.96}, "sum_of_the_sizes_of_the_atoms_moments_muB": {"joined": 0.0, "parted between the materials": 22.7, "parted within the wire": 0.0}, "with_more_or_fewer_of_the_wires_atoms": {"about": "These are on the relaxations' mesh, with atoms taken from or given to bulk Ir. The search's slabs have only about 8 Å of the wire, with a free face, and could slide and rebuild. The defects began in the wire's first two layers, and were relaxed with the period and the second interface held, so the two can differ.", "lowest_formation_energy_found_in_the_superlattice_eV": {"vacancy": 1.18}, "lowest_slab_found_by_atoms_added_eV": {"-3": 2.18, "-1": 2.46, "0": 0.0}}}, "structure": {"about": "The superlattice's repeat, relaxed in r²SCAN, in Å. The interface is at z = 11.16, with the wire below it, and x is the wire's [-101].", "cell": [[10.875, 0.0, 0.0], [-5.437, 9.418, 0.0], [-5.437, 3.139, 22.324]], "atoms": ["Ir 5.457 1.574 1.168", "Ir 4.065 3.911 1.168", "Ir 6.784 3.948 1.168", "Ir -4.080 8.659 1.170", "Ir -0.020 1.564 1.170", "Ir 2.699 1.581 1.170", "Ir 4.094 8.627 1.170", "Ir 8.157 1.556 1.170", "Ir 5.450 6.295 1.170", "Ir -2.713 6.327 1.193", "Ir 1.316 3.914 1.193", "Ir 1.391 8.610 1.193", "Ir -1.403 3.920 1.194", "Ir -1.348 8.678 1.194", "Ir 2.745 6.252 1.194", "Ir -0.002 6.284 1.228", "Ir 1.353 0.797 3.385", "Ir 5.444 7.853 3.385", "Ir 9.509 0.783 3.385", "Ir -2.718 7.872 3.390", "Ir -0.020 3.137 3.390", "Ir 4.078 0.804 3.390", "Ir 2.732 7.841 3.390", "Ir 4.087 5.490 3.390", "Ir 8.141 3.139 3.390", "Ir 2.713 3.144 3.392", "Ir 6.797 0.787 3.392", "Ir 6.796 5.502 3.392", "Ir 5.435 3.144 3.394", "Ir -1.370 5.501 3.399", "Ir 0.004 7.860 3.399", "Ir 1.360 5.490 3.399", "Ir -1.364 7.077 5.596", "Ir -0.008 4.707 5.596", "Ir 1.366 7.066 5.596", "Ir -5.439 9.423 5.600", "Ir -2.717 9.423 5.603", "Ir 4.074 7.065 5.603", "Ir -1.364 2.363 5.603", "Ir 1.356 2.345 5.604", "Ir 2.730 9.428 5.604", "Ir -4.091 7.077 5.604", "Ir 0.016 9.430 5.605", "Ir 2.714 4.695 5.605", "Ir -2.736 4.726 5.605", "Ir 4.080 2.352 5.610", "Ir 6.799 2.367 5.610", "Ir 5.427 4.714 5.610", "Ir -0.002 6.284 7.767", "Ir 1.344 3.888 7.800", "Ir 1.399 8.647 7.800", "Ir -2.749 6.315 7.800", "Ir -1.320 8.653 7.802", "Ir 2.709 6.240 7.802", "Ir -1.395 3.957 7.802", "Ir 2.734 1.568 7.824", "Ir 5.421 6.272 7.824", "Ir 8.151 1.593 7.824", "Ir 5.454 1.585 7.825", "Ir 4.076 3.908 7.825", "Ir 6.777 3.940 7.825", "Ir 4.087 8.619 7.826", "Ir -4.069 8.657 7.826", "Ir -0.024 1.575 7.826", "Ir 1.288 5.434 9.995", "Ir 0.089 7.826 9.995", "Ir -1.383 5.591 9.995", "Ir 2.768 7.784 10.082", "Ir -2.686 7.933 10.082", "Ir -0.088 3.134 10.082", "Ir -1.272 10.175 10.116", "Ir 4.003 5.438 10.116", "Ir -2.737 3.238 10.116", "Ir -5.426 7.886 10.120", "Ir -6.777 10.180 10.120", "Ir -4.115 10.203 10.120", "Ir 2.681 3.072 10.122", "Ir 1.438 10.213 10.122", "Ir -4.125 5.566 10.122", "Ir 5.435 3.144 10.144", "Ti -2.102 2.064 12.213", "Ti 4.702 6.575 12.213", "Ti -2.606 10.212 12.213", "Ti 2.359 8.807 12.229", "Ti 1.003 2.977 12.229", "Ti -3.368 7.067 12.229", "Ti 1.828 5.991 12.232", "Ti -0.663 8.014 12.232", "Ti -1.170 4.845 12.232", "Ti -4.135 4.225 12.242", "Ti 0.282 10.893 12.242", "Ti 3.848 3.733 12.242", "Ti -5.439 9.423 12.278", "Ti -0.002 6.284 14.453", "Ti 0.794 9.150 14.495", "Ti 2.083 4.161 14.495", "Ti -2.883 5.539 14.495", "Ti -3.763 2.605 14.496", "Ti 5.064 4.866 14.496", "Ti -1.307 11.380 14.496", "Ti -2.147 8.502 14.525", "Ti 2.992 7.033 14.525", "Ti -0.850 3.316 14.525", "Ti -7.124 9.864 14.549", "Ti -4.214 10.661 14.549", "Ti -4.979 7.743 14.549", "Ti 1.682 5.844 16.769", "Ti -0.463 7.962 16.769", "Ti -1.225 5.045 16.769", "Ti 2.442 8.674 16.793", "Ti 0.846 2.972 16.793", "Ti -3.294 7.205 16.793", "Ti -4.135 4.327 16.822", "Ti 0.370 10.841 16.822", "Ti 3.759 3.683 16.822", "Ti -7.524 11.547 16.824", "Ti -6.236 6.555 16.824", "Ti -2.558 10.167 16.824", "Ti -5.439 9.423 16.865", "Ti -0.002 6.284 19.040", "Ti -9.289 11.973 19.077", "Ti -5.723 4.814 19.077", "Ti -1.306 11.481 19.077", "Ti -7.268 9.715 19.085", "Ti -4.272 10.860 19.085", "Ti -4.778 7.693 19.085", "Ti -2.073 8.639 19.089", "Ti 3.073 6.900 19.089", "Ti -1.006 3.312 19.089", "Ti 0.731 9.132 19.104", "Ti 2.098 4.224 19.104", "Ti -2.835 5.494 19.104", "Ir 5.435 3.144 21.175", "Ir 3.996 5.493 21.197", "Ir -2.685 3.217 21.197", "Ir -1.316 10.141 21.197", "Ir -1.327 5.504 21.198", "Ir 1.336 5.526 21.198", "Ir -0.015 7.821 21.198", "Ir 1.430 10.268 21.202", "Ir -4.169 5.532 21.202", "Ir 2.733 3.051 21.202", "Ir 2.666 7.923 21.236", "Ir 0.084 3.154 21.236", "Ir -2.755 7.774 21.236", "Ir -5.530 7.881 21.323", "Ir -6.730 10.272 21.323", "Ir -4.059 10.115 21.323"]}, "notes_on_the_results": {"doubts": ["For the parted cell our DFT code warned of lost_moment (in PBEsol)."]}, "run_times": ["search for the interface's forms with the learned potentials PET-MAD-XS and PET-MAD, 2 runs (116 atoms): 745 to 1,400 s each on 16 vCPUs (AMD EPYC).", "r²SCAN relaxation of a bulk crystal, in our DFT code, 2 runs (2 to 4 atoms): 11 to 12 s each on 8 vCPUs (AMD EPYC).", "r²SCAN relaxation, in our DFT code, 5 runs (113 to 116 atoms): 141 to 401 s each on 16 vCPUs (AMD EPYC).", "anneals by molecular dynamics, and relaxations with a learned potential, and not DFT (116 atoms): 397 s on one shared H100.", "r²SCAN relaxation, in our DFT code, 11 runs (116 to 148 atoms): 14 to 35 s each on one H200.", "r²SCAN single point, in our DFT code, 5 runs (116 to 148 atoms): 10 to 361 s each on one H200.", "search for the second interface's translation with the learned potential PET-MAD (148 atoms): 57 s on 8 vCPUs (AMD EPYC).", "search for vacancies and extra atoms with the learned potential PET-MAD (148 atoms): 142 s on 16 vCPUs (Intel Xeon).", "r²SCAN+rVV10 relaxation of a bulk crystal, in our DFT code (4 atoms): 14 s on 8 vCPUs (AMD EPYC).", "r²SCAN+rVV10 single point, in our DFT code, 3 runs (148 atoms): 67 to 260 s each on one H200.", "PBEsol relaxation of a bulk crystal, in our DFT code (4 atoms): 13 s on 8 vCPUs (AMD EPYC).", "PBEsol single point, in our DFT code, 3 runs (148 atoms): 42 to 109 s each on one H200.", "RPBE relaxation of a bulk crystal, in our DFT code (4 atoms): 10 s on 8 vCPUs (AMD EPYC).", "RPBE single point, in our DFT code, 3 runs (148 atoms): 42 to 123 s each on one H200.", "r²SCAN single point, in our DFT code (148 atoms): 425 s on one H100."]}